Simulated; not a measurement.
{"material": "I-42d CuBS₂(101) on Cmcm MgTi₂O₅(110)", "family": "junctions of semiconductors and insulators", "design": {"substrate": "MgTi2O5", "film": "CuBS2", "fit": 1}, "method": "One abrupt interface between two stoichiometric slabs in vacuum, at 0 K, with the film strained to the substrate. Indices are on the axes of each space group's standard setting. Each crystal was relaxed beforehand in r²SCAN+rVV10 in VASP. The learned potential PET-MAD ranked its faces and endings, and with D3 chose the arrangement, and but for magnetic metals and some other magnets set the film's thinning and inner displacements and each slab's far face, which DFT holds as they are. r²SCAN+rVV10 in our DFT code (PAW, 480 eV, dipole correction) relaxed up to 6 Å on each side of the interface, and the same atoms of each slab alone, for up to three pairs of endings. The values are those of the pair with the highest work of separation less the cost of its two cuts, which is the potential's less what the bare slabs gain in DFT. Band edges are those of the unstrained bulk crystals in HSE06, plus any spin–orbit shift from r²SCAN in VASP, lined up by the atoms' potentials in each slab's middle, and followed to the interface along any field there.", "check_against_measurements": {"summary": "The valence offsets were compared with published measurements on 103 pairs, whatever face was measured, and the conduction offsets on 40, many of them derived from measured gaps. They were 0.91 and 0.93 eV off (root mean square). Half of the valence offsets were within 0.38 eV, but 19 missed by over 1 eV, and the worst by 3.9 eV. Sorted afterwards, those with a face that is said to be made neutral by a partly filled plane, or with a warning of a field, did no better than predicting no change, and those with a gap of over 6 eV were about 1.2 eV off. The work and the dipole are unchecked. About a fifth of the library was added after this comparison: most of its magnets, ordered alloys and semimetals, every crystal of over 24 atoms, and those with Pr, Nd or a noble gas.", "properties": {"valence offset": {"bar": "missed, with a mean error in a change of 0.92 eV, against a bar of 0.35 and 1.76 for predicting no change", "least_change_taken_as_resolved": "0.95 eV"}, "conduction offset": {"bar": "missed, with a mean error in a change of 0.70 eV, against a bar of 0.35 and 1.42 for predicting no change", "least_change_taken_as_resolved": "0.95 eV"}}}, "known_limit": "Our DFT code often warns that a k-mesh, which is shifted off Γ, lacks the crystal's symmetry. For 107 bulk crystals with that warning, the HSE06 gaps were within 0.1 eV of VASP's. Its effect on the slabs is untested.", "warnings": ["Nothing tests how far the two crystals would react in time, or whether this interface could be grown. Other faces, endings or oxygen contents can give very different values."], "substrate": {"formula": "MgTi2O5", "space_group": "Cmcm", "lattice_lengths_A": [3.732, 9.705, 9.969], "face": "(110)", "cells_in_the_ending": 1, "outer_planes_before_relaxing": "O₂, MgTi₂O at 0.5 Å, O₂ at 0.9 Å, O₂ at 1.3 Å", "on_the_relaxed_bare_face": "each element's outermost atom lies at a depth of 0.0 Å for O, 0.4 Å for Mg and 0.7 Å for Ti", "hse06_gap_eV": 4.45, "r2scan_rvv10_gap_without_spin_orbit_coupling_eV": 3.23, "spin_orbit_coupling_included": false, "bare_ionisation_energy_eV": 7.72, "bare_electron_affinity_eV": 3.27}, "film": {"formula": "CuBS2", "space_group": "I-42d", "lattice_lengths_A": [4.974, 4.974, 9.012], "face": "(101)", "cells_in_the_ending": 1, "outer_planes_before_relaxing": "Cu, S at 0.5 Å, Cu at 1.1 Å, S at 1.9 Å", "on_the_relaxed_bare_face": "each element's outermost atom lies at a depth of 0.0 Å for S, 0.2 Å for Cu and 1.7 Å for B", "note": "The lattice lengths are the unstrained crystal's, and the bare levels the strained film's.", "hse06_gap_eV": 2.74, "r2scan_rvv10_gap_without_spin_orbit_coupling_eV": 1.91, "spin_orbit_coupling_included": true, "bare_ionisation_energy_eV": 5.63, "bare_electron_affinity_eV": 2.89}, "fit": "2 cells of CuBS₂(101) on 1 of MgTi₂O₅(110), with [010] along [1-10], in 51.8 Å² and 176 atoms; the film is strained by +4.5% and −3.2% in the plane and −0.9% along its normal", "values": {"valence_offset_eV": 2.79, "conduction_offset_eV": 1.08, "work_of_separation_J_per_m2": 0.71, "shortest_distance_across_A": 1.94, "interface_dipole_eV": 0.7, "alignment": "staggered (type II), with the lower conduction edge in MgTi₂O₅ and the higher valence edge in CuBS₂"}, "standard_errors": {}, "definitions": {"valence_offset_eV": "The film's valence edge less the substrate's.", "conduction_offset_eV": "The film's conduction edge less the substrate's.", "work_of_separation_J_per_m2": "The energy to part the interface into two relaxed slabs, with the film still strained.", "shortest_distance_across_A": "The shortest distance between an atom of the substrate and one of the film.", "interface_dipole_eV": "How far joining raises the film's levels against the substrate's, from where a common vacuum level puts them."}, "search": ["the learned potential PET-MAD, with D3's dispersion, relaxed 32 placings of 2 pairs of endings, and has a work of separation of 0.76 J/m² for this one", "MgTi₂O₅ ends, before relaxing and in one cell of its face, in O₂, MgTi₂O at 0.5 Å, O₂ at 0.9 Å, O₂ at 1.3 Å", "CuBS₂ ends, before relaxing and in one cell of its face, in Cu, S at 0.5 Å, Cu at 1.1 Å, S at 1.9 Å"], "other_endings": ["in the same DFT with CuBS₂ ending in S, B at 0.3 Å, S at 0.9 Å, B at 1.4 Å, which ranks 0.04 J/m² behind: valence offset +2.93 eV, conduction offset +1.21 eV, dipole +1.54 eV and work of separation 0.67 J/m², with a bare ionisation energy of 6.33 eV for CuBS₂ and B–O nearest across (its joined cell's furthest atom, of B, moved 0.82 Å)"], "bonding": "shortest distance across 1.94 Å (Cu–O, the film's atom first); contacts within 1.17 times their covalent radii and 0.7 Å of both atoms' shortest: Cu–O 3.9 per nm² at 1.94–1.98 Å, S–Mg 1.9 per nm² at 2.50 Å", "structure": {"cell_A": [[5.199, 0.0, 0.0], [0.0, 9.969, 0.0], [0.0, 0.0, 56.0]], "symbols": "O O O Mg Ti Ti O O O O Ti Ti Mg O O O O O O Mg Ti Ti O O O O Ti Ti Mg O O O O O O Mg Ti Ti O O O O Ti Ti Mg O O O O O O Mg Ti Ti O O O O Ti Ti Mg O O O O O O Mg Ti Ti O O O O Ti Ti Mg O O O O O O Mg Ti Ti O O O O Ti Ti Mg O O O S B S B S Cu S Cu S B S B S Cu S Cu S B S B S Cu S Cu S B S B S Cu S Cu S B S B S Cu S Cu S B S B S Cu S Cu S B S B S Cu S Cu S B S B S Cu S Cu S B S B S Cu S Cu S B S B S Cu S Cu", "substrate_atoms": 96, "positions_from_the_learned_potential_A": [[4.05, 9.41, 7.13], [4.04, 5.54, 7.13], [4.89, 2.49, 7.34], [4.97, 7.48, 7.53], [0.21, 4.3, 7.8], [0.21, 0.69, 7.8], [1.19, 8.85, 7.78], [1.19, 6.1, 7.78], [1.95, 1.11, 8.32], [1.95, 3.88, 8.32], [2.77, 5.63, 8.51], [2.77, 9.32, 8.51], [3.24, 2.49, 8.86], [3.5, 7.48, 8.9], [4.42, 0.7, 9.31], [4.42, 4.29, 9.31], [2.53, 9.38, 10.54], [2.53, 5.58, 10.54], [3.37, 2.49, 10.9], [3.56, 7.48, 10.93], [4.14, 4.32, 11.24], [4.14, 0.66, 11.24], [4.94, 8.84, 11.48], [4.94, 6.11, 11.48], [0.56, 1.13, 11.87], [0.56, 3.86, 11.87], [1.36, 5.65, 12.11], [1.36, 9.3, 12.11], [1.94, 2.49, 12.33], [2.13, 7.48, 12.4], [3.0, 0.62, 12.74], [3.0, 4.36, 12.74], [1.18, 9.35, 14.03], [1.18, 5.61, 14.03], [2.04, 2.49, 14.37], [2.24, 7.48, 14.44], [2.81, 4.32, 14.66], [2.81, 0.67, 14.66], [3.59, 8.84, 14.96], [3.59, 6.12, 14.96], [4.44, 1.13, 15.29], [4.44, 3.85, 15.29], [0.03, 5.65, 15.59], [0.03, 9.3, 15.59], [0.6, 2.49, 15.81], [0.79, 7.48, 15.89], [1.66, 0.62, 16.22], [1.66, 4.36, 16.22], [5.04, 9.35, 17.52], [5.04, 5.61, 17.52], [0.7, 2.49, 17.85], [0.9, 7.48, 17.92], [1.47, 4.32, 18.15], [1.47, 0.67, 18.15], [2.25, 8.84, 18.45], [2.25, 6.12, 18.45], [3.1, 1.13, 18.77], [3.1, 3.85, 18.77], [3.89, 5.65, 19.07], [3.89, 9.3, 19.07], [4.46, 2.49, 19.29], [4.65, 7.48, 19.37], [0.32, 0.62, 19.7], [0.32, 4.36, 19.7], [3.7, 9.35, 21.0], [3.7, 5.61, 21.0], [4.56, 2.49, 21.33], [4.76, 7.48, 21.41], [0.11, 4.3, 21.64], [0.12, 0.68, 21.64], [0.92, 8.84, 21.9], [0.91, 6.11, 21.88], [1.75, 1.13, 22.29], [1.74, 3.85, 22.29], [2.54, 5.65, 22.48], [2.55, 9.3, 22.49], [3.12, 2.49, 22.83], [3.33, 7.48, 22.83], [4.17, 0.61, 23.22], [4.14, 4.36, 23.2], [2.3, 9.27, 24.46], [2.28, 5.72, 24.41], [3.19, 2.45, 24.9], [3.48, 7.48, 24.86], [3.95, 4.35, 25.19], [3.98, 0.66, 25.2], [4.8, 8.85, 25.34], [4.76, 6.09, 25.39], [0.36, 1.08, 25.98], [0.35, 3.86, 25.87], [1.29, 5.62, 25.91], [1.29, 9.26, 25.95], [1.72, 2.51, 26.32], [1.84, 7.45, 26.44], [2.77, 0.44, 26.67], [2.72, 4.5, 26.58], [2.36, 1.56, 48.87], [3.34, 0.22, 48.08], [5.19, 3.52, 48.25], [1.03, 2.04, 47.61], [4.99, 0.48, 47.32], [3.64, 3.74, 46.54], [1.96, 2.32, 45.95], [3.61, 0.79, 45.53], [4.89, 4.09, 44.68], [0.98, 2.68, 44.35], [5.16, 1.12, 43.83], [0.98, 9.54, 43.29], [2.27, 3.14, 42.97], [3.59, 1.45, 42.21], [1.97, 9.92, 41.67], [0.99, 3.44, 41.13], [4.87, 1.75, 40.36], [0.98, 0.33, 40.05], [2.56, 3.77, 39.51], [3.58, 2.23, 38.98], [2.27, 0.81, 38.66], [0.99, 4.11, 37.9], [4.57, 2.61, 37.36], [0.99, 1.11, 36.81], [2.27, 4.41, 36.05], [3.57, 2.99, 35.74], [2.56, 1.45, 35.2], [3.58, 9.87, 34.66], [4.87, 3.47, 34.35], [0.99, 1.78, 33.59], [4.57, 0.27, 33.06], [3.65, 3.81, 32.45], [2.28, 2.09, 31.82], [3.57, 0.68, 31.47], [0.01, 4.12, 30.79], [1.03, 2.5, 30.38], [4.87, 1.13, 30.1], [3.37, 4.25, 29.58], [2.0, 2.71, 28.8], [3.42, 0.94, 28.42], [4.96, 6.55, 48.87], [0.74, 5.2, 48.08], [2.59, 8.5, 48.25], [3.62, 7.03, 47.61], [2.39, 5.46, 47.32], [1.04, 8.72, 46.54], [4.56, 7.3, 45.95], [1.01, 5.78, 45.53], [2.29, 9.07, 44.68], [3.58, 7.66, 44.35], [2.56, 6.1, 43.83], [3.58, 4.55, 43.29], [4.87, 8.12, 42.97], [0.99, 6.44, 42.21], [4.57, 4.94, 41.67], [3.59, 8.42, 41.13], [2.27, 6.73, 40.36], [3.57, 5.32, 40.05], [5.16, 8.76, 39.51], [0.98, 7.21, 38.98], [4.87, 5.8, 38.66], [3.59, 9.09, 37.9], [1.97, 7.59, 37.36], [3.59, 6.1, 36.81], [4.87, 9.39, 36.05], [0.98, 7.97, 35.74], [5.16, 6.43, 35.2], [0.98, 4.88, 34.66], [2.27, 8.45, 34.35], [3.59, 6.76, 33.59], [1.97, 5.27, 33.02], [1.02, 8.76, 32.48], [4.89, 7.07, 31.75], [0.98, 5.67, 31.39], [2.6, 9.1, 30.86], [3.67, 7.55, 30.31], [2.31, 6.16, 29.99], [0.76, 9.23, 29.63], [4.42, 7.94, 28.62], [1.27, 7.16, 28.32]], "relaxed_positions_A": [[4.05, 9.41, 7.13], [4.04, 5.54, 7.13], [4.89, 2.49, 7.34], [4.97, 7.48, 7.53], [0.21, 4.3, 7.8], [0.21, 0.69, 7.8], [1.19, 8.85, 7.78], [1.19, 6.1, 7.78], [1.95, 1.11, 8.32], [1.95, 3.88, 8.32], [2.77, 5.63, 8.51], [2.77, 9.32, 8.51], [3.24, 2.49, 8.86], [3.5, 7.48, 8.9], [4.42, 0.7, 9.31], [4.42, 4.29, 9.31], [2.53, 9.38, 10.54], [2.53, 5.58, 10.54], [3.37, 2.49, 10.9], [3.56, 7.48, 10.93], [4.14, 4.32, 11.24], [4.14, 0.66, 11.24], [4.94, 8.84, 11.48], [4.94, 6.11, 11.48], [0.56, 1.13, 11.87], [0.56, 3.86, 11.87], [1.36, 5.65, 12.11], [1.36, 9.3, 12.11], [1.94, 2.49, 12.33], [2.13, 7.48, 12.4], [3.0, 0.62, 12.74], [3.0, 4.36, 12.74], [1.18, 9.35, 14.03], [1.18, 5.61, 14.03], [2.04, 2.49, 14.37], [2.24, 7.48, 14.44], [2.81, 4.32, 14.66], [2.81, 0.67, 14.66], [3.59, 8.84, 14.96], [3.59, 6.12, 14.96], [4.44, 1.13, 15.29], [4.44, 3.85, 15.29], [0.03, 5.65, 15.59], [0.03, 9.3, 15.59], [0.6, 2.49, 15.81], [0.79, 7.48, 15.89], [1.66, 0.62, 16.22], [1.66, 4.36, 16.22], [5.04, 9.35, 17.52], [5.04, 5.61, 17.52], [0.7, 2.49, 17.85], [0.9, 7.48, 17.92], [1.47, 4.32, 18.15], [1.47, 0.67, 18.15], [2.25, 8.84, 18.45], [2.25, 6.12, 18.45], [3.1, 1.13, 18.77], [3.1, 3.85, 18.77], [3.89, 5.65, 19.07], [3.89, 9.3, 19.07], [4.46, 2.49, 19.29], [4.65, 7.48, 19.37], [0.32, 0.62, 19.7], [0.32, 4.36, 19.7], [3.7, 9.35, 21.0], [3.7, 5.61, 21.0], [4.56, 2.49, 21.33], [4.76, 7.48, 21.41], [0.11, 4.3, 21.66], [0.12, 0.68, 21.66], [0.93, 8.84, 21.89], [0.92, 6.11, 21.88], [1.75, 1.13, 22.3], [1.74, 3.85, 22.3], [2.54, 5.65, 22.5], [2.55, 9.3, 22.51], [3.12, 2.49, 22.84], [3.32, 7.48, 22.83], [4.18, 0.61, 23.21], [4.15, 4.36, 23.2], [2.32, 9.27, 24.47], [2.3, 5.71, 24.42], [3.21, 2.45, 24.9], [3.47, 7.47, 24.88], [3.95, 4.35, 25.2], [3.99, 0.65, 25.23], [4.82, 8.84, 25.34], [4.78, 6.09, 25.37], [0.4, 1.08, 25.97], [0.37, 3.86, 25.87], [1.29, 5.62, 25.92], [1.29, 9.27, 25.96], [1.74, 2.52, 26.33], [1.86, 7.45, 26.43], [2.8, 0.43, 26.68], [2.73, 4.49, 26.58], [2.34, 1.6, 48.89], [3.32, 0.25, 48.1], [5.17, 3.55, 48.27], [1.0, 2.08, 47.63], [4.97, 0.51, 47.34], [3.62, 3.77, 46.56], [1.94, 2.36, 45.97], [3.59, 0.83, 45.55], [4.87, 4.12, 44.7], [0.96, 2.71, 44.37], [5.14, 1.15, 43.85], [0.96, 9.57, 43.31], [2.25, 3.17, 42.99], [3.57, 1.49, 42.23], [1.95, 9.96, 41.69], [0.97, 3.47, 41.15], [4.85, 1.78, 40.38], [0.95, 0.37, 40.07], [2.54, 3.81, 39.53], [3.56, 2.26, 39.0], [2.25, 0.85, 38.68], [0.97, 4.14, 37.92], [4.55, 2.64, 37.38], [0.97, 1.15, 36.83], [2.25, 4.44, 36.07], [3.55, 3.02, 35.76], [2.54, 1.48, 35.22], [3.56, 9.9, 34.68], [4.85, 3.5, 34.37], [0.97, 1.81, 33.61], [4.56, 0.29, 33.08], [3.63, 3.83, 32.46], [2.26, 2.1, 31.83], [3.55, 0.7, 31.48], [-0.01, 4.13, 30.83], [1.02, 2.52, 30.39], [4.85, 1.14, 30.1], [3.38, 4.28, 29.61], [1.95, 2.78, 28.8], [3.33, 1.03, 28.45], [4.94, 6.58, 48.89], [0.72, 5.23, 48.1], [2.57, 8.54, 48.27], [3.6, 7.06, 47.63], [2.37, 5.5, 47.34], [1.02, 8.76, 46.56], [4.54, 7.34, 45.97], [0.99, 5.81, 45.55], [2.27, 9.11, 44.7], [3.55, 7.69, 44.37], [2.54, 6.14, 43.85], [3.56, 4.59, 43.31], [4.85, 8.16, 42.99], [0.97, 6.47, 42.23], [4.55, 4.97, 41.69], [3.57, 8.46, 41.15], [2.25, 6.77, 40.38], [3.55, 5.35, 40.07], [5.14, 8.79, 39.53], [0.96, 7.25, 39.0], [4.85, 5.83, 38.68], [3.57, 9.13, 37.92], [1.95, 7.63, 37.38], [3.57, 6.13, 36.83], [4.85, 9.43, 36.07], [0.95, 8.01, 35.76], [5.14, 6.46, 35.22], [0.96, 4.92, 34.68], [2.25, 8.49, 34.37], [3.57, 6.8, 33.61], [1.96, 5.29, 33.04], [1.03, 8.79, 32.47], [4.88, 7.08, 31.77], [0.97, 5.69, 31.4], [2.6, 9.11, 30.86], [3.68, 7.54, 30.32], [2.3, 6.17, 30.01], [0.79, 9.26, 29.62], [4.43, 7.9, 28.62], [1.3, 7.21, 28.32]], "largest_force_eV_per_A": 0.044}, "run_times": ["structure search with the learned potential PET-MAD and D3 (176 atoms): 436 s on 16 vCPUs (AMD EPYC).", "r²SCAN+rVV10 potentials and edges of a bulk crystal in our DFT code, 2 runs (8 to 16 atoms): 5 to 15 s each on 16 vCPUs (AMD EPYC, Intel Xeon).", "HSE06 band edges of a bulk crystal in our DFT code, 2 runs (8 to 16 atoms): 9 to 21 s each on 16 vCPUs (AMD EPYC, Intel Xeon).", "r²SCAN+rVV10 relaxation of a slab in our DFT code, 5 runs (80 to 176 atoms): 102 to 1,726 s each on 16 vCPUs (Intel Xeon).", "r²SCAN+rVV10 single point of a slab in our DFT code, 5 runs (80 to 176 atoms): 36 to 365 s each on 16 vCPUs (Intel Xeon)."]}